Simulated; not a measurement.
{"material": "R-3m Bi(01-12) on I-42d SiO₂(101)", "family": "metals on semiconductors and insulators", "design": {"substrate": "SiO2 I-42d", "film": "Bi", "fit": 1}, "method": "One abrupt interface between two stoichiometric slabs in vacuum, at 0 K, with the film strained to the substrate. Indices are on the axes of each space group's standard setting. Each crystal was relaxed beforehand in r²SCAN+rVV10 in VASP. The learned potential PET-MAD ranked its faces and endings, and with D3 chose the arrangement, and but for magnetic metals and some other magnets set the film's thinning and inner displacements and each slab's far face, which DFT holds as they are. r²SCAN+rVV10 in our DFT code (PAW, 480 eV, dipole correction) relaxed up to 6 Å on each side of the interface, and the same atoms of each slab alone, for up to three pairs of endings. The values are those of the pair with the highest work of separation less the cost of its two cuts, which is the potential's less what the bare slabs gain in DFT. That pair's bare substrate is then looked up in a table, made once beforehand, of the slabs that this library's calculations relaxed for the same cut of that face. The lowest in the same cell and on the same k-mesh is taken, unless one on another mesh, or in a smaller cell that tiles this one, is clearly lower. Any with more paired anions is passed over. The table's slab is run as it stands, in this cell and on this k-mesh, and here it's 1.31 J/m² lower than the search's own. So the work of separation, the substrate's bare levels and the dipole are that slab's. The bare film is the search's own, and may not be its lowest. The film is then joined to that slab again, as it is wherever under 0.5 J/m² of work is left. On that build the new cell ends 0.09 J/m² below the first, so it's reported, and its positions from the learned potential are that placing's. The single points of both bare slabs are then that build's too, as are the bulk runs that line the slabs up. HSE06's edges are from an earlier build, and keep the places that they have there against the middle of r²SCAN+rVV10's gap. Band edges are those of the unstrained bulk crystals in HSE06, plus any spin–orbit shift, lined up by the atoms' potentials in each slab's middle, and followed to the interface along any field there.", "check_against_measurements": {"summary": "The barriers were compared with published measurements on 249 pairs, whatever face was measured and with a pair's two barriers related by its measured gap, and were 0.45 eV off for electrons and 0.53 for holes (root mean square), with the largest misses on wide gaps. Their differences between two substrates under one metal beat predicting none, though for electrons only narrowly without the gaps of over 5 eV, but those between two metals on one substrate didn't: they were 0.44 eV off against 0.38, though 70% of those measured at 0.2 eV or more had the right sign. The works were compared with those of 62 pairs, mostly from liquid drops on ceramics or glass and then raised by 28% (the median by which the solid metals' calculated surface energies exceed their liquids' measured surface tensions), and were 0.76 J/m² too high on average, most of all on nitrides, SiC and diamond, and their differences were worse than predicting none (1.04 against 0.54 J/m²). The dipole is unchecked. Where two metals' barriers were calculated to differ by 0.65 eV or more, the measured difference was typically a third of that, so a ranking of metals is the calculation's, and may not hold in real contacts. The 25 electron barriers that were calculated at 0.6 eV or less, with 1.5 eV or more for holes, were 0.5 eV too low on average. About a fifth of the library was added after this comparison: most of its magnets, ordered alloys and semimetals, every crystal of over 24 atoms, and those with Pr, Nd or a noble gas. Eleven electron barriers with those metals, seven of them Cr's, were then 0.77 eV off, or 0.43 without Cr on BN, which was 2.2 eV too low. Three more were stopped unfinished.", "properties": {"electron barrier": {"bar": "missed, with an error in a change of substrate of 0.63 eV, against a bar of 0.40 and 1.31 for predicting no change", "least_change_taken_as_resolved": "0.65 eV"}, "hole barrier": {"bar": "missed, with an error in a change of substrate of 0.80 eV, against a bar of 0.40 and 1.71 for predicting no change", "least_change_taken_as_resolved": "0.8 eV"}}, "failed": {"a barrier's change between two metals on one substrate": "an error of 0.44 eV, against a bar of 0.40 and 0.38 for predicting no change", "work of separation": "an error in a change of 1.04 J/m², against a bar of 0.45 and 0.54 for predicting no change"}}, "known_limit": "Against measurements of liquid metals on crystals with a gap, this method's works of separation did worse than predicting no change. They are those of ideal, clean faces, and can be many times the measured ones, above all on diamond, SiC and nitrides. Our DFT code often warns that a k-mesh, which is shifted off Γ, lacks the crystal's symmetry. For 107 bulk crystals with that warning, the HSE06 gaps were within 0.1 eV of VASP's. Its effect on the slabs is untested.", "warnings": ["So thin a slab of Bi(01-12) tends to pair its four planes into two bilayers, and then lacks the bulk's interior.", "Nothing tests how far the two crystals would react in time, or whether this interface could be grown. Other faces, endings or oxygen contents can give very different values."], "caution": "Some of these results are doubtful; see the notes after them.", "substrate": {"formula": "SiO2", "space_group": "I-42d", "lattice_lengths_A": [4.886, 4.886, 7.298], "face": "(101)", "cells_in_the_ending": 2, "outer_planes_before_relaxing": "O, Si₂O₂ at 1.6 Å, O₂ at 2.0 Å, Si₂O₂ at 2.5 Å", "on_the_relaxed_bare_face": "each element's outermost atom lies at a depth of 0.0 Å for O and 1.2 Å for Si", "hse06_gap_eV": 7.83, "r2scan_rvv10_gap_without_spin_orbit_coupling_eV": 6.54, "spin_orbit_coupling_included": false, "bare_ionisation_energy_eV": 9.96, "bare_electron_affinity_eV": 2.14}, "film": {"formula": "Bi", "space_group": "R-3m", "lattice_lengths_A": [4.524, 4.524, 12.052], "face": "(01-12)", "cells_in_the_ending": 1, "outer_planes_before_relaxing": "Bi₂, Bi₂ at 3.4 Å", "note": "The lattice lengths are the unstrained crystal's, and the bare levels the strained film's.", "bare_work_function_eV": 3.98}, "fit": "2 cells of Bi(01-12) on 2 of SiO₂(101), with [01-1-1] along [010], in 42.9 Å² and 76 atoms; the film is strained by +2.0% and −2.9% in the plane and +0.2% along its normal", "values": {"electron_barrier_eV": 1.78, "hole_barrier_eV": 6.04, "work_of_separation_J_per_m2": 0.19, "shortest_distance_across_A": 3.5, "interface_dipole_eV": 0.06}, "standard_errors": {"electron_barrier_eV": 0.75, "hole_barrier_eV": 0.75, "work_of_separation_J_per_m2": 0.04, "shortest_distance_across_A": 0.65, "interface_dipole_eV": 0.75}, "definitions": {"electron_barrier_eV": "The substrate's conduction edge less the Fermi level.", "hole_barrier_eV": "The Fermi level less the substrate's valence edge.", "work_of_separation_J_per_m2": "The energy to part the interface into two relaxed slabs, with the film still strained.", "shortest_distance_across_A": "The shortest distance between an atom of the substrate and one of the film.", "interface_dipole_eV": "How far joining raises the film's levels against the substrate's, from where a common vacuum level puts them.", "standard_errors": "Rough allowances for tied endings or joined cells, a field in a slab, charge in r²SCAN's bands or a semimetal's gap on the k-mesh. They aren't statistical, and leave out the method's own error."}, "search": ["the learned potential PET-MAD, with D3's dispersion, relaxed 32 placings of 2 pairs of endings, and has a work of separation of 1.33 J/m² for the first joined cell, against its own bare slabs", "SiO₂(101) is made neutral by a partly filled outer plane, and ends, before relaxing and in 2 cells of its face, in O, Si₂O₂ at 1.6 Å, O₂ at 2.0 Å, Si₂O₂ at 2.5 Å", "Bi ends, before relaxing and in one cell of its face, in Bi₂, Bi₂ at 3.4 Å"], "other_endings": ["with SiO₂ ending in O, O at 0.4 Å, Si₂O at 0.9 Å, O₂ at 2.5 Å, the search's own cells rank 0.05 J/m² behind in the same DFT, and that pair was taken no further"], "bonding": "shortest distance across 3.50 Å (Bi–O, the film's atom first); contacts within 1.17 times their covalent radii and 0.7 Å of both atoms' shortest: none", "structure": {"cell_A": [[4.886, 0.0, 0.0], [0.0, 8.782, 0.0], [0.0, 0.0, 46.08]], "symbols": "O Si Si O O O O O O Si Si O O Si Si O O O O O O Si Si O O Si Si O O O O O O Si Si O O Si Si O O O O O O Si Si O O Si Si O O O O O O Si Si O Bi Bi Bi Bi Bi Bi Bi Bi Bi Bi Bi Bi Bi Bi Bi Bi", "substrate_atoms": 60, "positions_from_the_learned_potential_A": [[2.98, 2.51, 7.0], [4.62, 6.59, 9.06], [2.4, 2.22, 8.39], [3.55, 5.54, 8.6], [1.16, 1.14, 8.57], [1.74, 3.58, 9.18], [4.25, 8.09, 9.09], [1.18, 6.15, 9.43], [3.54, 1.76, 9.54], [2.33, 4.97, 9.57], [4.84, 0.84, 9.55], [2.95, 5.14, 11.05], [0.5, 0.66, 11.06], [0.0, 0.63, 12.6], [2.44, 5.02, 12.6], [3.66, 8.36, 12.66], [1.22, 3.97, 12.66], [1.92, 6.46, 13.1], [4.36, 2.07, 13.1], [1.22, 0.16, 13.54], [3.66, 4.56, 13.54], [2.44, 7.9, 13.61], [4.89, 3.5, 13.61], [2.97, 7.82, 15.13], [0.53, 3.43, 15.13], [0.0, 3.35, 16.65], [2.44, 7.74, 16.65], [3.66, 2.3, 16.72], [1.22, 6.69, 16.72], [1.92, 0.39, 17.16], [4.36, 4.78, 17.16], [1.22, 2.88, 17.6], [3.66, 7.27, 17.6], [2.44, 1.83, 17.67], [4.89, 6.22, 17.67], [2.97, 1.75, 19.19], [0.53, 6.14, 19.19], [0.0, 6.06, 20.71], [2.44, 1.67, 20.71], [3.66, 5.01, 20.78], [1.22, 0.62, 20.78], [1.92, 3.11, 21.22], [4.36, 7.5, 21.22], [1.21, 5.6, 21.66], [3.68, 1.21, 21.66], [2.45, 4.57, 21.74], [4.88, 0.14, 21.73], [3.01, 4.76, 23.25], [0.44, 8.66, 23.26], [0.61, 7.73, 24.57], [2.61, 3.01, 25.73], [4.45, 6.5, 24.74], [1.62, 2.37, 24.54], [2.77, 4.63, 25.75], [0.58, 0.07, 25.75], [2.02, 6.95, 24.53], [4.06, 2.32, 25.72], [3.04, 5.72, 24.56], [0.65, 1.7, 25.73], [1.62, 2.37, 26.89], [1.84, 4.48, 39.08], [3.9, 2.28, 39.0], [4.21, 2.29, 35.95], [1.43, 4.48, 35.99], [1.76, 0.09, 32.66], [3.85, 2.29, 32.51], [4.22, 2.29, 29.44], [1.38, 4.49, 29.61], [1.84, 0.09, 39.08], [3.9, 6.67, 39.0], [4.21, 6.68, 35.95], [1.43, 0.09, 35.99], [1.76, 4.48, 32.66], [3.85, 6.68, 32.51], [4.22, 6.68, 29.44], [1.38, 0.09, 29.61]], "relaxed_positions_A": [[2.98, 2.51, 7.0], [4.62, 6.59, 9.06], [2.4, 2.22, 8.39], [3.55, 5.54, 8.6], [1.16, 1.14, 8.57], [1.74, 3.58, 9.18], [4.25, 8.09, 9.09], [1.18, 6.15, 9.43], [3.54, 1.76, 9.54], [2.33, 4.97, 9.57], [4.84, 0.84, 9.55], [2.95, 5.14, 11.05], [0.5, 0.66, 11.06], [0.0, 0.63, 12.6], [2.44, 5.02, 12.6], [3.66, 8.36, 12.66], [1.22, 3.97, 12.66], [1.92, 6.46, 13.1], [4.36, 2.07, 13.1], [1.22, 0.16, 13.54], [3.66, 4.56, 13.54], [2.44, 7.9, 13.61], [4.89, 3.5, 13.61], [2.97, 7.82, 15.13], [0.53, 3.43, 15.13], [0.0, 3.35, 16.65], [2.44, 7.74, 16.65], [3.66, 2.3, 16.72], [1.22, 6.69, 16.72], [1.92, 0.39, 17.16], [4.36, 4.78, 17.16], [1.22, 2.88, 17.6], [3.66, 7.27, 17.6], [2.44, 1.83, 17.67], [4.89, 6.22, 17.67], [2.97, 1.75, 19.19], [0.53, 6.14, 19.19], [0.0, 6.06, 20.71], [2.44, 1.67, 20.71], [3.66, 5.01, 20.78], [1.22, 0.62, 20.78], [1.92, 3.11, 21.22], [4.36, 7.5, 21.22], [1.21, 5.6, 21.66], [3.68, 1.21, 21.66], [2.45, 4.57, 21.74], [4.88, 0.14, 21.74], [3.02, 4.74, 23.24], [0.44, 8.65, 23.26], [0.62, 7.71, 24.57], [2.64, 2.99, 25.7], [4.46, 6.48, 24.73], [1.65, 2.35, 24.52], [2.78, 4.61, 25.74], [0.6, 0.05, 25.75], [2.03, 6.94, 24.52], [4.09, 2.31, 25.67], [3.06, 5.7, 24.56], [0.68, 1.68, 25.7], [1.66, 2.34, 26.87], [1.76, 4.48, 39.09], [3.82, 2.29, 39.01], [4.13, 2.29, 35.96], [1.35, 4.49, 36.0], [1.75, 0.09, 32.67], [3.84, 2.29, 32.52], [4.2, 2.29, 29.48], [1.37, 4.48, 29.63], [1.76, 0.09, 39.09], [3.82, 6.68, 39.01], [4.13, 6.68, 35.96], [1.35, 0.1, 36.0], [1.75, 4.49, 32.67], [3.85, 6.68, 32.49], [4.22, 6.68, 29.41], [1.38, 0.1, 29.63]], "largest_force_eV_per_A": 0.03}, "notes_on_the_results": {"warnings": ["Alone, the slab of SiO₂ has states deep in its gap, as a face that isn't fully reconstructed does. Its bare levels, the dipole and the work may therefore be far from a real surface's, and so may the line-up where the crystals hardly bond.", "Bi has few states at its Fermi level, which its faces, strain or doping can therefore move, and it's calculated without spin–orbit coupling.", "The joined cell has rearranged, moving an atom of Si in SiO₂ by 2.1 Å, and another search could end elsewhere.", "Alone, the slab of SiO₂ has rearranged, moving an atom of Si by 2.1 Å, much as in the joined cell. Its bare levels are that slab's, and the work is measured against it.", "The two joined cells are within 0.1 J/m² of each other, so either may form. The standard errors allow half of the differences between their values.", "The comparison with measurements had each search's own bare slabs and joined cell, so it doesn't test a work that is found this way."]}, "run_times": ["structure search with the learned potential PET-MAD and D3 (76 atoms): 649 s on 16 vCPUs (AMD EPYC).", "r²SCAN+rVV10 potentials and edges of a bulk crystal in our DFT code (6 atoms): 6 s on 16 vCPUs (AMD EPYC).", "HSE06 band edges of a bulk crystal in our DFT code (6 atoms): 8 s on 16 vCPUs (AMD EPYC).", "r²SCAN+rVV10 relaxation of a slab in our DFT code, 5 runs (16 to 76 atoms): 39 to 251 s each on 16 vCPUs (AMD EPYC, Intel Xeon).", "r²SCAN+rVV10 single point of a slab in our DFT code, 2 runs (76 atoms): 205 to 374 s each on 60 vCPUs (AMD EPYC).", "r²SCAN+rVV10 single point of a slab in our DFT code, 3 runs (16 to 60 atoms): 37 to 147 s each on 16 vCPUs (AMD EPYC).", "r²SCAN+rVV10 single point of the table's slab in our DFT code (60 atoms): 146 s on 16 vCPUs (AMD EPYC).", "r²SCAN+rVV10 single point of a slab in our DFT code, 2 runs (76 atoms): 135 to 171 s each on 32 vCPUs (AMD EPYC, Intel Xeon).", "r²SCAN+rVV10 single point of a slab in our DFT code, 2 runs (16 to 60 atoms): 37 to 295 s each on 16 vCPUs (AMD EPYC, Intel Xeon).", "potentials and band edges of a bulk crystal in our DFT code, in r²SCAN+rVV10 (6 atoms): 9 s on 16 vCPUs (AMD EPYC).", "search of a film's placings with the learned potential PET-MAD and D3 (76 atoms): 91 s on 16 vCPUs (AMD EPYC).", "r²SCAN+rVV10 relaxation of a slab in our DFT code (76 atoms): 79 s on 16 vCPUs (Intel Xeon).", "HSE06 band edges of SiO₂, at listed points and over the zone, in our DFT code (6 atoms): 9 s on 16 vCPUs (AMD EPYC)."]}